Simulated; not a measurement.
{"material": "P-3m1 HfS₂(0001) on Fm-3m K₂Pt(111)", "family": "junctions of semiconductors and insulators", "design": {"substrate": "K2Pt", "film": "HfS2", "fit": 1}, "method": "One abrupt interface between two stoichiometric slabs in vacuum, at 0 K, with the film strained to the substrate. Indices are on the axes of each space group's standard setting. Each crystal was relaxed beforehand in r²SCAN+rVV10 in VASP. The learned potential PET-MAD ranked its faces and endings, and with D3 chose the arrangement, and but for magnetic metals and some other magnets set the film's thinning and inner displacements and each slab's far face, which DFT holds as they are. r²SCAN+rVV10 in our DFT code (PAW, 480 eV, dipole correction) relaxed up to 6 Å on each side of the interface, and the same atoms of each slab alone, for up to three pairs of endings. The values are those of the pair with the highest work of separation less the cost of its two cuts, which is the potential's less what the bare slabs gain in DFT. Band edges are those of the unstrained bulk crystals in HSE06, plus any spin–orbit shift from r²SCAN in VASP, lined up by the atoms' potentials in each slab's middle, and followed to the interface along any field there.", "check_against_measurements": {"summary": "The valence offsets were compared with published measurements on 103 pairs, whatever face was measured, and the conduction offsets on 40, many of them derived from measured gaps. They were 0.91 and 0.93 eV off (root mean square). Half of the valence offsets were within 0.38 eV, but 19 missed by over 1 eV, and the worst by 3.9 eV. Sorted afterwards, those with a face that is said to be made neutral by a partly filled plane, or with a warning of a field, did no better than predicting no change, and those with a gap of over 6 eV were about 1.2 eV off. The work and the dipole are unchecked. About a fifth of the library was added after this comparison: most of its magnets, ordered alloys and semimetals, every crystal of over 24 atoms, and those with Pr, Nd or a noble gas.", "properties": {"valence offset": {"bar": "missed, with a mean error in a change of 0.92 eV, against a bar of 0.35 and 1.76 for predicting no change", "least_change_taken_as_resolved": "0.95 eV"}, "conduction offset": {"bar": "missed, with a mean error in a change of 0.70 eV, against a bar of 0.35 and 1.42 for predicting no change", "least_change_taken_as_resolved": "0.95 eV"}}}, "known_limit": "Our DFT code often warns that a k-mesh, which is shifted off Γ, lacks the crystal's symmetry. For 107 bulk crystals with that warning, the HSE06 gaps were within 0.1 eV of VASP's. Its effect on the slabs is untested.", "warnings": ["Nothing tests how far the two crystals would react in time, or whether this interface could be grown. Other faces, endings or oxygen contents can give very different values."], "caution": "Some of these results are doubtful; see the notes after them.", "substrate": {"formula": "K2Pt", "space_group": "Fm-3m", "lattice_lengths_A": [7.495, 7.495, 7.495], "face": "(111)", "cells_in_the_ending": 1, "outer_planes_before_relaxing": "K, Pt at 1.1 Å, K at 2.2 Å", "on_the_relaxed_bare_face": "each element's outermost atom lies at a depth of 0.0 Å for K and 1.1 Å for Pt", "hse06_gap_eV": 1.82, "r2scan_rvv10_gap_without_spin_orbit_coupling_eV": 1.55, "spin_orbit_coupling_included": true, "bare_ionisation_energy_eV": 2.95, "bare_electron_affinity_eV": 1.12}, "film": {"formula": "HfS2", "space_group": "P-3m1", "lattice_lengths_A": [3.63, 3.63, 5.885], "face": "(0001)", "cells_in_the_ending": 1, "outer_planes_before_relaxing": "S, Hf at 1.4 Å, S at 2.9 Å", "on_the_relaxed_bare_face": "each element's outermost atom lies at a depth of 0.0 Å for S and 1.5 Å for Hf", "note": "The lattice lengths are the unstrained crystal's, and the bare levels the strained film's.", "hse06_gap_eV": 1.85, "r2scan_rvv10_gap_without_spin_orbit_coupling_eV": 1.33, "spin_orbit_coupling_included": true, "bare_ionisation_energy_eV": 6.71, "bare_electron_affinity_eV": 4.87}, "fit": "9 cells of HfS₂(0001) on 4 of K₂Pt(111), with [1-210] along [10-1], in 97.3 Å² and 180 atoms; the film is strained by −2.7% and −2.7% in the plane and +2.7% along its normal", "values": {"valence_offset_eV": -1.09, "conduction_offset_eV": -1.07, "work_of_separation_J_per_m2": 0.42, "shortest_distance_across_A": 3.03, "interface_dipole_eV": 2.67, "alignment": "staggered (type II), with the lower conduction edge in HfS₂ and the higher valence edge in K₂Pt"}, "standard_errors": {}, "definitions": {"valence_offset_eV": "The film's valence edge less the substrate's.", "conduction_offset_eV": "The film's conduction edge less the substrate's.", "work_of_separation_J_per_m2": "The energy to part the interface into two relaxed slabs, with the film still strained.", "shortest_distance_across_A": "The shortest distance between an atom of the substrate and one of the film.", "interface_dipole_eV": "How far joining raises the film's levels against the substrate's, from where a common vacuum level puts them."}, "search": ["the learned potential PET-MAD, with D3's dispersion, relaxed 32 placings, and has a work of separation of 0.73 J/m² for this one", "K₂Pt ends, before relaxing and in one cell of its face, in K, Pt at 1.1 Å, K at 2.2 Å", "HfS₂ ends, before relaxing and in one cell of its face, in S, Hf at 1.4 Å, S at 2.9 Å"], "other_endings": [], "bonding": "shortest distance across 3.03 Å (S–K, the film's atom first); contacts within 1.17 times their covalent radii and 0.7 Å of both atoms' shortest: S–K 7.2 per nm² at 3.03–3.25 Å", "structure": {"cell_A": [[10.6, 0.0, 0.0], [-5.3, 9.18, 0.0], [0.0, 0.0, 61.44]], "symbols": "K Pt K K Pt K K Pt K K Pt K K Pt K K Pt K K Pt K K Pt K K Pt K K Pt K K Pt K K Pt K K Pt K K Pt K K Pt K K Pt K K Pt K K Pt K K Pt K K Pt K K Pt K K Pt K K Pt K K Pt K S Hf S S Hf S S Hf S S Hf S S Hf S S Hf S S Hf S S Hf S S Hf S S Hf S S Hf S S Hf S S Hf S S Hf S S Hf S S Hf S S Hf S S Hf S S Hf S S Hf S S Hf S S Hf S S Hf S S Hf S S Hf S S Hf S S Hf S S Hf S S Hf S S Hf S S Hf S S Hf S S Hf S S Hf S S Hf S S Hf S", "substrate_atoms": 72, "positions_from_the_learned_potential_A": [[0.01, 0.01, 6.87], [2.66, 1.54, 8.03], [0.01, 3.07, 9.11], [2.65, 1.53, 11.26], [0.0, 3.06, 12.33], [0.0, 0.0, 13.41], [0.0, 3.06, 15.58], [0.0, 0.0, 16.66], [2.65, 1.53, 17.74], [0.0, 0.0, 19.9], [2.65, 1.53, 20.98], [0.0, 3.06, 22.07], [2.65, 1.53, 24.23], [-0.0, 3.06, 25.31], [0.0, 0.0, 26.45], [0.04, 3.06, 28.67], [-5.28, 9.15, 29.56], [2.7, 1.51, 31.02], [-2.64, 4.6, 6.87], [0.01, 6.13, 8.03], [-2.64, 7.66, 9.11], [0.0, 6.12, 11.26], [-2.65, 7.65, 12.33], [-2.65, 4.59, 13.41], [-2.65, 7.65, 15.58], [-2.65, 4.59, 16.66], [-0.0, 6.12, 17.74], [-2.65, 4.59, 19.9], [0.0, 6.12, 20.98], [-2.65, 7.65, 22.07], [0.0, 6.12, 24.23], [-2.65, 7.65, 25.31], [-2.64, 4.59, 26.45], [-2.64, 7.62, 28.66], [7.96, 4.57, 29.56], [0.03, 6.13, 31.02], [5.31, 0.01, 6.87], [7.96, 1.54, 8.03], [5.31, 3.07, 9.11], [7.95, 1.53, 11.26], [5.3, 3.06, 12.33], [5.3, 0.0, 13.41], [5.3, 3.06, 15.58], [5.3, 0.0, 16.66], [7.95, 1.53, 17.74], [5.3, 0.0, 19.9], [7.95, 1.53, 20.98], [5.3, 3.06, 22.07], [7.95, 1.53, 24.23], [5.3, 3.06, 25.31], [0.01, 9.17, 26.44], [5.29, 3.06, 28.65], [0.01, 9.15, 29.54], [7.95, 1.5, 30.75], [2.66, 4.6, 6.87], [5.31, 6.13, 8.03], [2.66, 7.66, 9.11], [5.3, 6.12, 11.26], [2.65, 7.65, 12.33], [2.65, 4.59, 13.41], [2.65, 7.65, 15.58], [2.65, 4.59, 16.66], [5.3, 6.12, 17.74], [2.65, 4.59, 19.9], [5.3, 6.12, 20.98], [2.65, 7.65, 22.07], [5.3, 6.12, 24.23], [2.65, 7.65, 25.31], [2.66, 4.59, 26.46], [2.68, 7.6, 28.65], [2.67, 4.57, 29.61], [5.31, 6.09, 31.03], [1.02, 5.63, 54.57], [-0.75, 6.65, 53.09], [1.01, 7.67, 51.61], [1.01, 5.64, 48.59], [-0.76, 6.66, 47.1], [1.01, 7.68, 45.62], [1.01, 5.64, 42.54], [-0.76, 6.66, 41.06], [1.01, 7.68, 39.58], [0.99, 5.64, 36.57], [-0.77, 6.65, 35.11], [1.0, 7.7, 33.62], [2.78, 8.69, 54.57], [6.32, 0.53, 53.09], [8.08, 1.55, 51.61], [2.78, 8.7, 48.59], [6.31, 0.54, 47.1], [8.08, 1.56, 45.62], [2.78, 8.7, 42.54], [6.31, 0.54, 41.06], [8.08, 1.56, 39.58], [2.76, 8.67, 36.61], [6.29, 0.53, 35.18], [8.07, 1.55, 33.72], [-0.75, 2.57, 54.57], [8.09, 3.59, 53.09], [-0.75, 4.61, 51.61], [-0.76, 2.58, 48.59], [8.08, 3.6, 47.1], [-0.76, 4.62, 45.62], [-0.76, 2.58, 42.54], [8.08, 3.6, 41.06], [-0.76, 4.62, 39.58], [-0.75, 2.59, 36.62], [8.06, 3.6, 35.19], [-0.8, 4.59, 33.63], [4.55, 5.63, 54.57], [2.79, 6.65, 53.09], [4.55, 7.67, 51.61], [4.54, 5.64, 48.59], [2.78, 6.66, 47.1], [4.54, 7.68, 45.62], [4.54, 5.64, 42.54], [2.78, 6.66, 41.06], [4.54, 7.68, 39.58], [4.53, 5.64, 36.57], [2.76, 6.64, 35.11], [4.52, 7.71, 33.63], [-4.28, 8.69, 54.57], [9.85, 0.53, 53.09], [1.01, 1.55, 51.61], [-4.29, 8.7, 48.59], [9.84, 0.54, 47.1], [1.01, 1.56, 45.62], [-4.29, 8.7, 42.54], [9.84, 0.54, 41.06], [1.01, 1.56, 39.58], [-4.28, 8.68, 36.6], [9.84, 0.53, 35.2], [0.96, 1.54, 33.63], [2.78, 2.57, 54.57], [1.02, 3.59, 53.09], [2.78, 4.61, 51.61], [2.78, 2.58, 48.59], [1.01, 3.6, 47.1], [2.78, 4.62, 45.62], [2.78, 2.58, 42.54], [1.01, 3.6, 41.06], [2.78, 4.62, 39.58], [2.76, 2.57, 36.58], [1.01, 3.6, 35.12], [2.76, 4.61, 33.58], [-2.52, 5.63, 54.57], [6.32, 6.65, 53.09], [-2.52, 7.67, 51.61], [-2.52, 5.64, 48.59], [6.31, 6.66, 47.1], [-2.52, 7.68, 45.62], [-2.52, 5.64, 42.54], [6.31, 6.66, 41.06], [-2.52, 7.68, 39.58], [-2.54, 5.67, 36.6], [6.3, 6.65, 35.1], [-2.54, 7.67, 33.57], [-0.75, 8.69, 54.57], [2.79, 0.53, 53.09], [4.55, 1.55, 51.61], [-0.76, 8.7, 48.59], [2.78, 0.54, 47.1], [4.54, 1.56, 45.62], [-0.76, 8.7, 42.54], [2.78, 0.54, 41.06], [4.54, 1.56, 39.58], [-0.8, 8.68, 36.59], [2.76, 0.53, 35.1], [4.55, 1.54, 33.62], [6.32, 2.57, 54.57], [4.55, 3.59, 53.09], [6.31, 4.61, 51.61], [6.31, 2.58, 48.59], [4.54, 3.6, 47.1], [6.31, 4.62, 45.62], [6.31, 2.58, 42.54], [4.54, 3.6, 41.06], [6.31, 4.62, 39.58], [6.27, 2.58, 36.61], [4.52, 3.6, 35.11], [6.32, 4.59, 33.62]], "relaxed_positions_A": [[0.01, 0.01, 6.87], [2.66, 1.54, 8.03], [0.01, 3.07, 9.11], [2.65, 1.53, 11.26], [0.0, 3.06, 12.33], [0.0, 0.0, 13.41], [0.0, 3.06, 15.58], [0.0, 0.0, 16.66], [2.65, 1.53, 17.74], [0.0, 0.0, 19.9], [2.65, 1.53, 20.98], [0.0, 3.06, 22.07], [2.65, 1.53, 24.23], [0.0, 3.06, 25.31], [0.0, 0.0, 26.41], [0.04, 3.07, 28.62], [-5.28, 9.16, 29.61], [2.7, 1.5, 30.97], [-2.64, 4.6, 6.87], [0.01, 6.13, 8.03], [-2.64, 7.66, 9.11], [0.0, 6.12, 11.26], [-2.65, 7.65, 12.33], [-2.65, 4.59, 13.41], [-2.65, 7.65, 15.58], [-2.65, 4.59, 16.66], [0.0, 6.12, 17.74], [-2.65, 4.59, 19.9], [0.0, 6.12, 20.98], [-2.65, 7.65, 22.07], [0.0, 6.12, 24.23], [-2.65, 7.65, 25.31], [-2.65, 4.59, 26.41], [-2.65, 7.63, 28.6], [7.96, 4.59, 29.61], [0.01, 6.14, 30.97], [5.31, 0.01, 6.87], [7.96, 1.54, 8.03], [5.31, 3.07, 9.11], [7.95, 1.53, 11.26], [5.3, 3.06, 12.33], [5.3, 0.0, 13.41], [5.3, 3.06, 15.58], [5.3, 0.0, 16.66], [7.95, 1.53, 17.74], [5.3, 0.0, 19.9], [7.95, 1.53, 20.98], [5.3, 3.06, 22.07], [7.95, 1.53, 24.23], [5.3, 3.06, 25.31], [0.0, 9.18, 26.4], [5.28, 3.07, 28.59], [-0.0, 9.16, 29.58], [7.94, 1.51, 30.68], [2.66, 4.6, 6.87], [5.31, 6.13, 8.03], [2.66, 7.66, 9.11], [5.3, 6.12, 11.26], [2.65, 7.65, 12.33], [2.65, 4.59, 13.41], [2.65, 7.65, 15.58], [2.65, 4.59, 16.66], [5.3, 6.12, 17.74], [2.65, 4.59, 19.9], [5.3, 6.12, 20.98], [2.65, 7.65, 22.07], [5.3, 6.12, 24.23], [2.65, 7.65, 25.31], [2.65, 4.59, 26.42], [2.67, 7.6, 28.6], [2.66, 4.58, 29.67], [5.31, 6.1, 30.98], [0.99, 5.64, 54.58], [-0.78, 6.65, 53.1], [0.98, 7.68, 51.62], [0.98, 5.65, 48.6], [-0.79, 6.67, 47.12], [0.98, 7.69, 45.64], [0.98, 5.65, 42.56], [-0.79, 6.67, 41.07], [0.98, 7.69, 39.59], [0.99, 5.64, 36.59], [-0.76, 6.66, 35.12], [1.01, 7.7, 33.63], [2.75, 8.7, 54.58], [6.29, 0.53, 53.1], [8.05, 1.56, 51.62], [2.75, 8.71, 48.6], [6.28, 0.55, 47.12], [8.05, 1.57, 45.64], [2.75, 8.71, 42.56], [6.28, 0.55, 41.07], [8.05, 1.57, 39.59], [2.76, 8.68, 36.63], [6.3, 0.53, 35.18], [8.08, 1.56, 33.71], [-0.78, 2.58, 54.58], [8.06, 3.59, 53.1], [-0.78, 4.62, 51.62], [-0.79, 2.59, 48.6], [8.05, 3.61, 47.12], [-0.79, 4.63, 45.64], [-0.79, 2.59, 42.56], [8.05, 3.61, 41.07], [-0.79, 4.63, 39.59], [-0.75, 2.59, 36.63], [8.07, 3.6, 35.19], [-0.78, 4.59, 33.64], [4.52, 5.64, 54.58], [2.76, 6.65, 53.1], [4.52, 7.68, 51.62], [4.51, 5.65, 48.6], [2.75, 6.67, 47.12], [4.51, 7.69, 45.64], [4.51, 5.65, 42.56], [2.75, 6.67, 41.07], [4.51, 7.69, 39.59], [4.53, 5.64, 36.59], [2.77, 6.65, 35.11], [4.54, 7.7, 33.64], [-4.31, 8.7, 54.58], [9.82, 0.53, 53.1], [0.98, 1.56, 51.62], [-4.32, 8.71, 48.6], [9.81, 0.55, 47.12], [0.98, 1.57, 45.64], [-4.32, 8.71, 42.56], [9.81, 0.55, 41.07], [0.98, 1.57, 39.59], [-4.29, 8.69, 36.61], [9.84, 0.53, 35.19], [0.98, 1.54, 33.64], [2.75, 2.58, 54.58], [0.99, 3.59, 53.1], [2.75, 4.62, 51.62], [2.75, 2.59, 48.6], [0.98, 3.61, 47.12], [2.75, 4.63, 45.64], [2.75, 2.59, 42.56], [0.98, 3.61, 41.07], [2.75, 4.63, 39.59], [2.76, 2.58, 36.59], [1.01, 3.6, 35.12], [2.77, 4.61, 33.59], [-2.55, 5.64, 54.58], [6.29, 6.65, 53.1], [-2.55, 7.68, 51.62], [-2.55, 5.65, 48.6], [6.28, 6.67, 47.12], [-2.55, 7.69, 45.64], [-2.55, 5.65, 42.56], [6.28, 6.67, 41.07], [-2.55, 7.69, 39.59], [-2.54, 5.66, 36.61], [6.3, 6.66, 35.12], [-2.53, 7.67, 33.6], [-0.78, 8.7, 54.58], [2.76, 0.53, 53.1], [4.52, 1.56, 51.62], [-0.79, 8.71, 48.6], [2.75, 0.55, 47.12], [4.51, 1.57, 45.64], [-0.79, 8.71, 42.56], [2.75, 0.55, 41.07], [4.51, 1.57, 39.59], [-0.79, 8.69, 36.61], [2.77, 0.54, 35.12], [4.56, 1.54, 33.63], [6.29, 2.58, 54.58], [4.52, 3.59, 53.1], [6.28, 4.62, 51.62], [6.28, 2.59, 48.6], [4.51, 3.61, 47.12], [6.28, 4.63, 45.64], [6.28, 2.59, 42.56], [4.51, 3.61, 41.07], [6.28, 4.63, 39.59], [6.27, 2.59, 36.62], [4.53, 3.6, 35.11], [6.33, 4.6, 33.63]], "largest_force_eV_per_A": 0.021}, "notes_on_the_results": {"warnings": ["In the slab of HfS₂, the elements' potentials have shifted from the bulk's by amounts that differ by 0.28 eV, and their mean places its edges.", "The joined cell has next to no gap in r²SCAN, so the offsets depend on how the states there are filled."]}, "run_times": ["structure search with the learned potential PET-MAD and D3 (180 atoms): 172 s on 16 vCPUs (AMD EPYC).", "r²SCAN+rVV10 potentials and edges of a bulk crystal in our DFT code, 2 runs (3 atoms): 5 to 7 s each on 16 vCPUs (AMD EPYC).", "HSE06 band edges of a bulk crystal in our DFT code, 2 runs (3 atoms): 7 to 8 s each on 16 vCPUs (AMD EPYC).", "r²SCAN+rVV10 relaxation of a slab in our DFT code, 3 runs (72 to 180 atoms): 59 to 1,037 s each on 16 vCPUs (Intel Xeon).", "r²SCAN+rVV10 single point of a slab in our DFT code, 3 runs (72 to 180 atoms): 37 to 466 s each on 16 vCPUs (AMD EPYC, Intel Xeon)."]}